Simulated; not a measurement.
{"formula": "YNi2GaSi", "space_group": "P4/nmm", "property": "Bader charges", "method": {"name": "r²SCAN, with Bader's analysis of the density", "program": "our DFT code", "known_error": "In our tests on over 100 crystals, our DFT code's and VASP's mean charges of an element differed by 0.01 e in the median, and by about 0.3 e at most, in perchlorates, where our DFT code's match a calculation with all the electrons."}, "notes": ["Sites are numbered by element in the order of the structure's list, and are given only where an element's atoms differ by 0.05 e or more.", "A Bader charge is not an oxidation state: in a salt it's usually smaller, and in an alloy it also counts how the atoms share the space.", "Our own script averages the atoms' charges, and gives any maximum of the density on a bond between two like atoms of a non-metal or metalloid to those atoms.", "Electrons between the atoms, as in an electride, count as an atom's unless the density has a maximum there."], "values": {"mean_charges_e": {"Y": 1.75, "Ni": -0.76, "Ga": -0.1, "Si": -0.13}, "charges_of_unlike_sites_e": {"Ni1": -0.6, "Ni2": -0.93}, "mean_basin_volumes_Å3": {"Y": 14.5, "Ni": 15.3, "Ga": 15.7, "Si": 15.5}}, "structure": {"origin_choice": 2, "cell": {"a": 3.972, "c": 9.684}, "sites": [["Y", "2c", 0.25, 0.25, 0.2456], ["Ni", "2a", 0.75, 0.25, 0], ["Ni", "2c", 0.25, 0.25, 0.6437], ["Ga", "2b", 0.75, 0.25, 0.5], ["Si", "2c", 0.25, 0.25, 0.8762]], "relaxed_in": "r²SCAN", "starting_structure": "a guess, made by putting other elements into another crystal's structure, and relaxing or resizing it with learned potentials"}, "ground_state": {"method": "r²SCAN", "program": "our DFT code", "energy_above_hull_meV_per_atom": 0, "magnetic_order": "none"}, "run_times": {"this_property": ["Our DFT code, r²SCAN single point with Bader charges (10 atoms, 588 k-points): 31 s on 4 vCPUs (AMD EPYC)."]}}